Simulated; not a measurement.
{"material": "Im-3m Ta(110) on Cmc2₁ Mg₂PN₃(100)", "family": "metals on semiconductors and insulators", "design": {"substrate": "Mg2PN3", "film": "Ta", "fit": 1}, "method": "One abrupt interface between two stoichiometric slabs in vacuum, at 0 K, with the film strained to the substrate. Indices are on the axes of each space group's standard setting. Each crystal was relaxed beforehand in r²SCAN+rVV10 in VASP. The learned potential PET-MAD ranked its faces and endings, and with D3 chose the arrangement, and but for magnetic metals and some other magnets set the film's thinning and inner displacements and each slab's far face, which DFT holds as they are. r²SCAN+rVV10 in our DFT code (PAW, 480 eV, dipole correction) relaxed up to 6 Å on each side of the interface, and the same atoms of each slab alone, for up to three pairs of endings. The values are those of the pair with the highest work of separation less the cost of its two cuts, which is the potential's less what the bare slabs gain in DFT. Band edges are those of the unstrained bulk crystals in HSE06, plus any spin–orbit shift from r²SCAN in VASP, lined up by the atoms' potentials in each slab's middle, and followed to the interface along any field there.", "check_against_measurements": {"summary": "The barriers were compared with published measurements on 249 pairs, whatever face was measured and with a pair's two barriers related by its measured gap, and were 0.45 eV off for electrons and 0.53 for holes (root mean square), with the largest misses on wide gaps. Their differences between two substrates under one metal beat predicting none, though for electrons only narrowly without the gaps of over 5 eV, but those between two metals on one substrate didn't: they were 0.44 eV off against 0.38, though 70% of those measured at 0.2 eV or more had the right sign. The works were compared with those of 62 pairs, mostly from liquid drops on ceramics or glass and then raised by 28% (the median by which the solid metals' calculated surface energies exceed their liquids' measured surface tensions), and were 0.76 J/m² too high on average, most of all on nitrides, SiC and diamond, and their differences were worse than predicting none (1.04 against 0.54 J/m²). The dipole is unchecked. Where two metals' barriers were calculated to differ by 0.65 eV or more, the measured difference was typically a third of that, so a ranking of metals is the calculation's, and may not hold in real contacts. The 25 electron barriers that were calculated at 0.6 eV or less, with 1.5 eV or more for holes, were 0.5 eV too low on average. About a fifth of the library was added after this comparison: most of its magnets, ordered alloys and semimetals, every crystal of over 24 atoms, and those with Pr, Nd or a noble gas. Eleven electron barriers with those metals, seven of them Cr's, were then 0.77 eV off, or 0.43 without Cr on BN, which was 2.2 eV too low. Three more were stopped unfinished.", "properties": {"electron barrier": {"bar": "missed, with an error in a change of substrate of 0.63 eV, against a bar of 0.40 and 1.31 for predicting no change", "least_change_taken_as_resolved": "0.65 eV"}, "hole barrier": {"bar": "missed, with an error in a change of substrate of 0.80 eV, against a bar of 0.40 and 1.71 for predicting no change", "least_change_taken_as_resolved": "0.8 eV"}}, "failed": {"a barrier's change between two metals on one substrate": "an error of 0.44 eV, against a bar of 0.40 and 0.38 for predicting no change", "work of separation": "an error in a change of 1.04 J/m², against a bar of 0.45 and 0.54 for predicting no change"}}, "known_limit": "Against measurements of liquid metals on crystals with a gap, this method's works of separation did worse than predicting no change. They are those of ideal, clean faces, and can be many times the measured ones, above all on diamond, SiC and nitrides.", "warnings": ["Nothing tests how far the two crystals would react in time, or whether this interface could be grown. Other faces, endings or oxygen contents can give very different values."], "substrate": {"formula": "Mg2PN3", "space_group": "Cmc2_1", "lattice_lengths_A": [9.699, 5.637, 4.687], "face": "(100)", "cells_in_the_ending": 1, "outer_planes_before_relaxing": "Mg₂N₂, P₂N₂ at 1.6 Å, Mg₂N₂ at 3.1 Å", "on_the_relaxed_bare_face": "each element's outermost atom lies at a depth of 0.0 Å for Mg, 0.1 Å for N and 1.5 Å for P", "hse06_gap_eV": 5.15, "r2scan_rvv10_gap_without_spin_orbit_coupling_eV": 4.32, "spin_orbit_coupling_included": false, "bare_ionisation_energy_eV": 4.44, "bare_electron_affinity_eV": -0.71}, "film": {"formula": "Ta", "space_group": "Im-3m", "lattice_lengths_A": [3.294, 3.294, 3.294], "face": "(110)", "cells_in_the_ending": 1, "outer_planes_before_relaxing": "Ta, Ta at 2.3 Å", "note": "The lattice lengths are the unstrained crystal's, and the bare levels the strained film's.", "bare_work_function_eV": 4.9}, "fit": "10 cells of Ta(110) on 3 of Mg₂PN₃(100), with [1-10] along [001], in 79.3 Å² and 194 atoms; the film is strained by +2.7% and +0.6% in the plane and −1.9% along its normal", "values": {"electron_barrier_eV": 2.42, "hole_barrier_eV": 2.73, "work_of_separation_J_per_m2": 1.76, "shortest_distance_across_A": 2.19, "interface_dipole_eV": 3.19}, "standard_errors": {}, "definitions": {"electron_barrier_eV": "The substrate's conduction edge less the Fermi level.", "hole_barrier_eV": "The Fermi level less the substrate's valence edge.", "work_of_separation_J_per_m2": "The energy to part the interface into two relaxed slabs, with the film still strained.", "shortest_distance_across_A": "The shortest distance between an atom of the substrate and one of the film.", "interface_dipole_eV": "How far joining raises the film's levels against the substrate's, from where a common vacuum level puts them."}, "search": ["the learned potential PET-MAD, with D3's dispersion, relaxed 32 placings, and has a work of separation of 1.99 J/m² for this one", "Mg₂PN₃ ends, before relaxing and in one cell of its face, in Mg₂N₂, P₂N₂ at 1.6 Å, Mg₂N₂ at 3.1 Å"], "other_endings": [], "bonding": "shortest distance across 2.19 Å (Ta–N, the film's atom first); contacts within 1.17 times their covalent radii and 0.7 Å of both atoms' shortest: Ta–N 7.6 per nm² at 2.19–2.28 Å, Ta–Mg 7.6 per nm² at 2.78–2.88 Å", "structure": {"cell_A": [[4.687, 0.0, 0.0], [0.0, 16.911, 0.0], [0.0, 0.0, 43.2]], "symbols": "Mg Mg N N P P N N N N Mg Mg Mg Mg N N P P N N N N Mg Mg Mg Mg N N P P N N N N Mg Mg Mg Mg N N P P N N N N Mg Mg Mg Mg N N P P N N N N Mg Mg Mg Mg N N P P N N N N Mg Mg Mg Mg N N P P N N N N Mg Mg Mg Mg N N P P N N N N Mg Mg Mg Mg N N P P N N N N Mg Mg Mg Mg N N P P N N N N Mg Mg Mg Mg N N P P N N N N Mg Mg Mg Mg N N P P N N N N Mg Mg Ta Ta Ta Ta Ta Ta Ta Ta Ta Ta Ta Ta Ta Ta Ta Ta Ta Ta Ta Ta Ta Ta Ta Ta Ta Ta Ta Ta Ta Ta Ta Ta Ta Ta Ta Ta Ta Ta Ta Ta Ta Ta Ta Ta Ta Ta Ta Ta Ta Ta", "substrate_atoms": 144, "positions_from_the_learned_potential_A": [[2.38, 1.9, 7.11], [0.04, 3.74, 7.11], [4.47, 1.73, 7.21], [2.13, 3.91, 7.21], [2.45, 4.71, 8.58], [0.1, 0.93, 8.58], [4.11, 5.02, 8.6], [1.77, 0.61, 8.6], [2.11, 3.92, 9.97], [4.46, 1.71, 9.97], [4.68, 3.76, 10.19], [2.33, 1.88, 10.19], [2.34, 4.7, 11.87], [4.68, 0.94, 11.87], [4.45, 4.53, 12.09], [2.11, 1.11, 12.09], [2.44, 1.91, 13.45], [0.1, 3.73, 13.45], [4.11, 2.2, 13.45], [1.76, 3.44, 13.45], [2.11, 1.11, 14.82], [4.45, 4.53, 14.82], [4.68, 0.94, 15.04], [2.34, 4.7, 15.04], [2.34, 1.88, 16.72], [4.68, 3.75, 16.72], [4.45, 1.71, 16.94], [2.11, 3.93, 16.94], [2.44, 4.72, 18.3], [0.1, 0.91, 18.3], [4.11, 5.02, 18.3], [1.76, 0.62, 18.3], [2.11, 3.93, 19.67], [4.45, 1.71, 19.67], [4.68, 3.77, 19.89], [2.34, 1.88, 19.87], [2.34, 4.78, 21.52], [0.02, 0.92, 21.51], [4.44, 4.62, 21.79], [2.1, 1.06, 21.76], [2.46, 1.91, 23.07], [0.12, 3.7, 23.06], [4.12, 2.18, 23.02], [1.77, 3.43, 22.97], [2.14, 1.22, 24.51], [4.49, 4.39, 24.5], [4.66, 0.96, 24.7], [2.35, 4.46, 24.61], [2.38, 7.53, 7.11], [0.04, 9.38, 7.11], [4.47, 7.37, 7.21], [2.13, 9.55, 7.21], [2.45, 10.34, 8.58], [0.1, 6.57, 8.58], [4.11, 10.66, 8.6], [1.77, 6.25, 8.6], [2.11, 9.56, 9.97], [4.46, 7.35, 9.97], [4.68, 9.4, 10.19], [2.33, 7.51, 10.19], [2.34, 10.34, 11.87], [4.68, 6.57, 11.87], [4.45, 10.16, 12.09], [2.11, 6.75, 12.09], [2.44, 7.54, 13.45], [0.1, 9.37, 13.45], [4.11, 7.84, 13.45], [1.76, 9.08, 13.45], [2.11, 6.75, 14.82], [4.45, 10.16, 14.82], [4.68, 6.57, 15.04], [2.34, 10.34, 15.04], [2.34, 7.52, 16.72], [4.68, 9.39, 16.72], [4.45, 7.35, 16.94], [2.11, 9.56, 16.94], [2.44, 10.36, 18.3], [0.1, 6.55, 18.3], [4.11, 10.65, 18.3], [1.76, 6.26, 18.3], [2.11, 9.56, 19.67], [4.45, 7.35, 19.67], [4.68, 9.39, 19.88], [2.33, 7.52, 19.88], [2.33, 10.23, 21.61], [4.67, 6.68, 21.61], [4.46, 10.08, 21.84], [2.12, 6.83, 21.84], [2.44, 7.52, 23.28], [0.1, 9.39, 23.28], [4.1, 7.86, 23.34], [1.76, 9.05, 23.34], [2.13, 6.53, 24.55], [4.48, 10.38, 24.55], [4.66, 6.44, 24.74], [2.32, 10.47, 24.74], [2.38, 13.17, 7.11], [0.04, 15.02, 7.11], [4.47, 13.0, 7.21], [2.13, 15.18, 7.21], [2.45, 15.98, 8.58], [0.1, 12.21, 8.58], [4.11, 16.3, 8.6], [1.77, 11.89, 8.6], [2.11, 15.2, 9.97], [4.46, 12.99, 9.97], [4.68, 15.04, 10.19], [2.33, 13.15, 10.19], [2.34, 15.97, 11.87], [4.68, 12.21, 11.87], [4.45, 15.8, 12.09], [2.11, 12.38, 12.09], [2.44, 13.18, 13.45], [0.1, 15.01, 13.45], [4.11, 13.47, 13.45], [1.76, 14.71, 13.45], [2.11, 12.38, 14.82], [4.45, 15.8, 14.82], [4.68, 12.21, 15.04], [2.34, 15.97, 15.04], [2.34, 13.16, 16.72], [4.68, 15.03, 16.72], [4.45, 12.98, 16.94], [2.11, 15.2, 16.94], [2.44, 16.0, 18.3], [0.1, 12.19, 18.3], [4.11, 16.29, 18.3], [1.76, 11.89, 18.3], [2.11, 15.2, 19.67], [4.45, 12.98, 19.67], [4.69, 15.03, 19.87], [2.34, 13.14, 19.89], [2.37, 15.98, 21.51], [4.68, 12.13, 21.52], [4.44, 15.85, 21.76], [2.1, 12.3, 21.79], [2.46, 13.21, 23.07], [0.11, 15.0, 23.07], [4.11, 13.49, 22.98], [1.78, 14.73, 23.03], [2.14, 12.52, 24.5], [4.48, 15.7, 24.51], [0.01, 12.44, 24.62], [2.32, 15.96, 24.7], [2.2, 5.91, 36.09], [2.19, 7.6, 33.94], [2.19, 5.91, 31.61], [2.19, 7.52, 29.39], [2.2, 6.23, 26.77], [4.55, 7.6, 36.09], [4.54, 9.3, 33.94], [4.54, 7.61, 31.61], [4.53, 9.38, 29.39], [4.53, 7.7, 27.34], [2.2, 9.29, 36.09], [2.19, 10.99, 33.94], [2.19, 9.3, 31.61], [2.19, 11.1, 29.26], [2.19, 9.2, 27.34], [4.55, 10.99, 36.09], [4.54, 12.68, 33.94], [4.54, 10.99, 31.61], [4.54, 12.68, 29.16], [4.54, 10.67, 26.78], [2.2, 12.68, 36.09], [2.19, 14.37, 33.94], [2.19, 12.68, 31.61], [2.19, 14.22, 29.33], [2.23, 12.87, 26.62], [4.55, 14.37, 36.09], [4.54, 16.06, 33.94], [4.54, 14.37, 31.61], [4.54, 15.94, 29.42], [4.54, 14.76, 26.62], [2.2, 16.06, 36.09], [2.19, 0.84, 33.94], [2.19, 16.06, 31.61], [2.19, 0.96, 29.41], [2.18, 16.06, 27.5], [4.55, 0.84, 36.09], [4.54, 2.53, 33.94], [4.54, 0.84, 31.61], [4.54, 2.68, 29.33], [4.52, 0.84, 27.5], [2.2, 2.53, 36.09], [2.19, 4.22, 33.94], [2.19, 2.53, 31.61], [2.19, 4.22, 29.16], [2.19, 2.15, 26.63], [4.55, 4.22, 36.09], [4.54, 5.91, 33.94], [4.54, 4.22, 31.61], [4.53, 5.8, 29.26], [4.57, 4.03, 26.62]], "relaxed_positions_A": [[2.38, 1.9, 7.11], [0.04, 3.74, 7.11], [4.47, 1.73, 7.21], [2.13, 3.91, 7.21], [2.45, 4.71, 8.58], [0.1, 0.93, 8.58], [4.11, 5.02, 8.6], [1.77, 0.61, 8.6], [2.11, 3.92, 9.97], [4.46, 1.71, 9.97], [4.68, 3.76, 10.19], [2.33, 1.88, 10.19], [2.34, 4.7, 11.87], [4.68, 0.94, 11.87], [4.45, 4.53, 12.09], [2.11, 1.11, 12.09], [2.44, 1.91, 13.45], [0.1, 3.73, 13.45], [4.11, 2.2, 13.45], [1.76, 3.44, 13.45], [2.11, 1.11, 14.82], [4.45, 4.53, 14.82], [4.68, 0.94, 15.04], [2.34, 4.7, 15.04], [2.34, 1.88, 16.72], [4.68, 3.75, 16.72], [4.45, 1.71, 16.94], [2.11, 3.93, 16.94], [2.44, 4.72, 18.3], [0.1, 0.91, 18.3], [4.11, 5.02, 18.3], [1.76, 0.62, 18.3], [2.11, 3.93, 19.67], [4.45, 1.71, 19.67], [4.67, 3.77, 19.9], [2.34, 1.89, 19.88], [2.34, 4.77, 21.55], [0.01, 0.93, 21.53], [4.44, 4.6, 21.8], [2.1, 1.07, 21.76], [2.45, 1.91, 23.08], [0.11, 3.71, 23.1], [4.12, 2.18, 23.06], [1.77, 3.43, 23.01], [2.12, 1.21, 24.51], [4.49, 4.41, 24.53], [4.64, 0.95, 24.73], [2.34, 4.44, 24.69], [2.38, 7.53, 7.11], [0.04, 9.38, 7.11], [4.47, 7.37, 7.21], [2.13, 9.55, 7.21], [2.45, 10.34, 8.58], [0.1, 6.57, 8.58], [4.11, 10.66, 8.6], [1.77, 6.25, 8.6], [2.11, 9.56, 9.97], [4.46, 7.35, 9.97], [4.68, 9.4, 10.19], [2.33, 7.51, 10.19], [2.34, 10.34, 11.87], [4.68, 6.57, 11.87], [4.45, 10.16, 12.09], [2.11, 6.75, 12.09], [2.44, 7.54, 13.45], [0.1, 9.37, 13.45], [4.11, 7.84, 13.45], [1.76, 9.08, 13.45], [2.11, 6.75, 14.82], [4.45, 10.16, 14.82], [4.68, 6.57, 15.04], [2.34, 10.34, 15.04], [2.34, 7.52, 16.72], [4.68, 9.39, 16.72], [4.45, 7.35, 16.94], [2.11, 9.56, 16.94], [2.44, 10.36, 18.3], [0.1, 6.55, 18.3], [4.11, 10.65, 18.3], [1.76, 6.26, 18.3], [2.11, 9.56, 19.67], [4.45, 7.35, 19.67], [4.67, 9.39, 19.89], [2.33, 7.52, 19.89], [2.32, 10.25, 21.63], [4.66, 6.66, 21.63], [4.46, 10.09, 21.83], [2.12, 6.82, 21.83], [2.44, 7.51, 23.27], [0.09, 9.4, 23.27], [4.09, 7.86, 23.32], [1.75, 9.05, 23.32], [2.13, 6.52, 24.54], [4.48, 10.38, 24.54], [4.64, 6.48, 24.78], [2.29, 10.43, 24.78], [2.38, 13.17, 7.11], [0.04, 15.02, 7.11], [4.47, 13.0, 7.21], [2.13, 15.18, 7.21], [2.45, 15.98, 8.58], [0.1, 12.21, 8.58], [4.11, 16.3, 8.6], [1.77, 11.89, 8.6], [2.11, 15.2, 9.97], [4.46, 12.99, 9.97], [4.68, 15.04, 10.19], [2.33, 13.15, 10.19], [2.34, 15.97, 11.87], [4.68, 12.21, 11.87], [4.45, 15.8, 12.09], [2.11, 12.38, 12.09], [2.44, 13.18, 13.45], [0.1, 15.01, 13.45], [4.11, 13.47, 13.45], [1.76, 14.71, 13.45], [2.11, 12.38, 14.82], [4.45, 15.8, 14.82], [4.68, 12.21, 15.04], [2.34, 15.97, 15.04], [2.34, 13.16, 16.72], [4.68, 15.03, 16.72], [4.45, 12.98, 16.94], [2.11, 15.2, 16.94], [2.44, 16.0, 18.3], [0.1, 12.19, 18.3], [4.11, 16.29, 18.3], [1.76, 11.89, 18.3], [2.11, 15.2, 19.67], [4.45, 12.98, 19.67], [4.68, 15.02, 19.88], [2.33, 13.14, 19.9], [2.36, 15.98, 21.53], [4.68, 12.14, 21.55], [4.45, 15.84, 21.76], [2.09, 12.31, 21.8], [2.46, 13.2, 23.1], [0.11, 15.0, 23.08], [4.11, 13.48, 23.01], [1.77, 14.73, 23.06], [2.14, 12.5, 24.53], [4.46, 15.7, 24.51], [-0.0, 12.46, 24.68], [2.29, 15.96, 24.73], [2.23, 5.91, 36.09], [2.22, 7.61, 33.93], [2.22, 5.92, 31.6], [2.18, 7.52, 29.44], [2.16, 6.31, 26.74], [4.57, 7.61, 36.09], [4.56, 9.3, 33.93], [4.56, 7.61, 31.6], [4.53, 9.39, 29.44], [4.5, 7.72, 27.37], [2.23, 9.3, 36.09], [2.22, 10.99, 33.93], [2.22, 9.3, 31.6], [2.2, 11.08, 29.27], [2.16, 9.19, 27.37], [4.57, 10.99, 36.09], [4.56, 12.68, 33.93], [4.56, 10.99, 31.6], [4.55, 12.67, 29.11], [4.5, 10.6, 26.74], [2.23, 12.68, 36.09], [2.22, 14.37, 33.93], [2.22, 12.68, 31.6], [2.22, 14.22, 29.3], [2.3, 12.85, 26.69], [4.57, 14.37, 36.09], [4.56, 16.06, 33.93], [4.56, 14.37, 31.6], [4.54, 15.93, 29.45], [4.49, 14.8, 26.61], [2.23, 16.06, 36.09], [2.22, 0.84, 33.93], [2.22, 16.06, 31.6], [2.2, 0.98, 29.45], [2.12, 16.08, 27.51], [4.57, 0.84, 36.09], [4.56, 2.53, 33.93], [4.56, 0.84, 31.6], [4.56, 2.68, 29.3], [4.47, 0.82, 27.51], [2.23, 2.53, 36.09], [2.22, 4.22, 33.93], [2.22, 2.53, 31.6], [2.21, 4.24, 29.11], [2.15, 2.11, 26.61], [4.57, 4.22, 36.09], [4.56, 5.92, 33.93], [4.56, 4.23, 31.6], [4.55, 5.82, 29.27], [4.64, 4.05, 26.69]], "largest_force_eV_per_A": 0.068}, "run_times": ["structure search with the learned potential PET-MAD and D3 (194 atoms): 432 s on 16 vCPUs (Intel Xeon).", "r²SCAN+rVV10 potentials and edges of a bulk crystal in our DFT code (12 atoms): 14 s on 16 vCPUs (Intel Xeon).", "HSE06 band edges of a bulk crystal in our DFT code (12 atoms): 14 s on 16 vCPUs (AMD EPYC).", "r²SCAN+rVV10 relaxation of a slab in our DFT code, 3 runs (50 to 194 atoms): 146 to 1,123 s each on 16 vCPUs (AMD EPYC, Intel Xeon).", "r²SCAN+rVV10 single point of a slab in our DFT code, 3 runs (50 to 194 atoms): 54 to 560 s each on 16 vCPUs (AMD EPYC)."]}